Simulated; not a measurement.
{"series": "Ordered monolayers: R = 11-aminoundecyl; R–PO(OH)₂ → RPO₃H* + ½ H₂", "what_changes": "the face", "about": "These values are gathered from the members' own records, and the series may have further members that aren't given here. A pair of members is compared in the methods that have both. The methods disagree on it if two put it in opposite orders, each by more than any stated margin, and it's otherwise too close to tell if one is within that margin. Signs are counted likewise. A percentage is null where the mean size is within the margin. Agreement between methods doesn't show that they're right.", "quantities": [{"quantity": "the energy of the equation, per molecule, in eV", "methods_and_checks": ["Plane-wave PAW DFT in VASP 6.6.1, at 0 K with no vibrations. rev-vdW-DF2 relaxed the structures, and r²SCAN+rVV10, optB88-vdW and BEEF-vdW are single points on those. Each member's value is that of its density nearest to close packing, of up to three, leaving out any so crowded that a sparser layer is over 0.1 eV lower per molecule and lower even per area, and if possible any with an unbound molecule. Its note gives that density, which also moves its values. These calculations missed our marks against measured monolayers, as their changes of work function are off by 69 to 87%, mostly too negative, and their energies are unchecked. A second, harder search of 55 random layers found a packing over 0.1 eV lower for 3 of them, by up to 0.3 eV (16%). It moved their changes of work function, which depend strongly on the packing, by about 0.14 eV (12%) on average, and by up to 1.6 eV."], "members": [{"member": "bare Ag(111)", "note": "At 4.63 molecules per nm².", "rev-vdW-DF2": -1.98, "r²SCAN+rVV10": -2.33, "optB88-vdW": -2.55, "BEEF-vdW": -1.3}, {"member": "bare Al(111)", "note": "At 4.84 molecules per nm². This slab is thin: in single points with six more planes, three layers bound 0.05 to 0.14 eV (3 to 4%) more weakly, and their changes of work function were up to 0.1 eV (8%) more negative.", "rev-vdW-DF2": -3.37, "r²SCAN+rVV10": -3.45, "optB88-vdW": -3.95, "BEEF-vdW": -2.75}, {"member": "bare Au(111)", "note": "At 4.58 molecules per nm².", "rev-vdW-DF2": -1.4, "r²SCAN+rVV10": -1.59, "optB88-vdW": -1.92, "BEEF-vdW": -0.7}, {"member": "bare Co(0001)", "note": "At 4.76 molecules per nm².", "rev-vdW-DF2": -2.66, "r²SCAN+rVV10": -2.78, "optB88-vdW": -3.16, "BEEF-vdW": -2.1}, {"member": "bare Cu(100)", "note": "At 4.51 molecules per nm².", "rev-vdW-DF2": -2.68, "r²SCAN+rVV10": -3.04, "optB88-vdW": -3.23, "BEEF-vdW": -2.01}, {"member": "bare Cu(111)", "note": "At 4.55 molecules per nm².", "rev-vdW-DF2": -2.25, "r²SCAN+rVV10": -2.56, "optB88-vdW": -2.8, "BEEF-vdW": -1.45}, {"member": "bare Ir(111)", "note": "At 4.49 molecules per nm². ", "rev-vdW-DF2": -2.22, "r²SCAN+rVV10": -2.45, "optB88-vdW": -2.71, "BEEF-vdW": -1.54}, {"member": "bare Mo(110)", "note": "At 4.77 molecules per nm². ", "rev-vdW-DF2": -3.8, "r²SCAN+rVV10": -4.06, "optB88-vdW": -4.3, "BEEF-vdW": -3.09}, {"member": "bare Ni(111)", "note": "At 4.81 molecules per nm².", "rev-vdW-DF2": -2.43, "r²SCAN+rVV10": -2.81, "optB88-vdW": -2.95, "BEEF-vdW": -1.9}, {"member": "bare NiAl(110)", "note": "At 4.33 molecules per nm².", "r²SCAN+rVV10": -3.32, "optB88-vdW": -3.86, "BEEF-vdW": -2.89}, {"member": "bare Pt(111)", "note": "At 5.00 molecules per nm². One of the face's Pt has moved by 1.0 Å under the layer, and the values include that change of the face.", "rev-vdW-DF2": -1.73, "r²SCAN+rVV10": -2.03, "optB88-vdW": -2.28, "BEEF-vdW": -0.85}, {"member": "bare Rh(111)", "note": "At 4.60 molecules per nm².", "rev-vdW-DF2": -2.42, "r²SCAN+rVV10": -2.7, "optB88-vdW": -2.95, "BEEF-vdW": -1.78}, {"member": "bare Ru(0001)", "note": "At 4.54 molecules per nm².", "rev-vdW-DF2": -3.06, "r²SCAN+rVV10": -3.41, "optB88-vdW": -3.53, "BEEF-vdW": -2.16}, {"member": "bare RuAl(110)", "note": "At 3.99 molecules per nm².", "rev-vdW-DF2": -2.83, "r²SCAN+rVV10": -2.93, "optB88-vdW": -3.36, "BEEF-vdW": -2.19}, {"member": "bare Ta(110)", "note": "At 4.35 molecules per nm².", "rev-vdW-DF2": -3.97, "r²SCAN+rVV10": -4.2, "optB88-vdW": -4.52, "BEEF-vdW": -3.54}, {"member": "bare TiN(100)", "note": "At 4.48 molecules per nm².", "rev-vdW-DF2": -4.04, "r²SCAN+rVV10": -4.42, "optB88-vdW": -4.66, "BEEF-vdW": -3.4}, {"member": "bare W(110)", "note": "At 4.72 molecules per nm². ", "rev-vdW-DF2": -3.83, "r²SCAN+rVV10": -4.07, "optB88-vdW": -4.31, "BEEF-vdW": -3.13}]}, {"quantity": "the change of work function, in eV"}]}